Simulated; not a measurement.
{"property": "segregation of a dopant, solute or vacancy to a planar fault", "host": "W", "host_structure": "bcc", "fault": "top of the slip by 1/2[1 1 -1] on (1 1 2)", "guest": "Ir on a site of W", "series": ["Guests on sites of W at the top of the slip by 1/2[1 1 -1] on (1 1 2) in bcc W"], "definition": "A segregation energy is that of the cell with the guest at a site, less that with it at the reference, 11.1 Å from the fault's middle. A negative one means that the fault binds the guest. The crystal has slipped by 0.43 of the vector, where its energy is highest, so a negative one lowers the barrier to slip.", "method": "r²SCAN in our DFT code, with plane waves and PAW, in a fixed periodic cell of 102 sites, in which the faults lie 22 Å apart and the guest 9.0 Å from its images. The learned potential PET-MAD, which knows no charge, relaxed 15 starts, with the guest or its neighbours pushed off each site. r²SCAN relaxed every atom, from each ideal site, keeping each start's symmetry, with each atomic plane's centre held sideways. The plane waves faded out smoothly about a cutoff of 570 eV, with Gaussian smearing of 0.2 eV, and energies are taken to zero width. It was relaxed on 4×4×1 k-points, and its energy is on 7×7×2. Our DFT code's search for lower electronic states ran on each final structure, on the coarser mesh, and included magnetic ones. PBEsol and RPBE repeated the main sites as single points on r²SCAN's structures, at 330 and 330 eV. The structures were scaled by 0.995 for PBEsol and 1.009 for RPBE, which brings the pure host to that functional's own volume. As one of a random few per cent, r²SCAN's single points were repeated in VASP 6.6.1, at 520 eV and from our DFT code's moments, on the coarser mesh and with our DFT code's change to the finer one added. There is no spin–orbit coupling, and no vibration or temperature. Neighbours are listed out to 3.35 Å, or to 1.22 times the nearest one's distance if that is more.", "known_errors": "These segregation energies haven't been checked against measurements. Wider or longer cells, or denser k-meshes, moved the energies of ten substitutional solutes in nonmagnetic elemental metals by 0.005 eV (5%) on average, and at most by 0.02. Larger cells weren't tried in compounds. A search with three times the starts and no symmetry changed one of 13 cases drawn at random, none of them an interstitial, by over 0.01 eV. That was Ni in TiN, by 0.06, which can leave its site in several directions. A metal's expansion is an estimate, corrected by the finer mesh's stress and a guessed stiffness, and can differ by 0.05 Å from its relaxed structure's.", "segregation_energy_on_the_site_nearest_the_fault's_middle_eV": {"r2SCAN": -1.338, "PBEsol": -1.291, "RPBE": -1.259, "r2SCAN in VASP": -1.346}, "agreement": "The methods agree on the sign. They span 0.087, or 7% of their mean size.", "sites": [{"height_ang": -0.75, "segregation_energy_eV": {"r2SCAN": -1.338, "PBEsol": -1.291, "RPBE": -1.259, "r2SCAN in VASP": -1.346}, "r2SCAN": {"without_the_guest": {"neighbours_ang": "2 W at 2.713, 5 W at 2.743, 1 W at 2.869, 3 W at 3.168", "bader_charge_e": -0.03}, "neighbours_ang": "1 W at 2.640, 3 W at 2.707, 2 W at 2.716, 1 W at 2.802, 1 W at 2.913, 1 W at 3.078, 2 W at 3.085", "move_off_the_site_ang": 0.12, "bader_charge_e": -1.3, "segregation_on_the_coarser_mesh_eV": -1.374}}, {"height_ang": -2.04, "segregation_energy_eV": {"r2SCAN": -0.855, "PBEsol": -0.8, "RPBE": -0.786, "r2SCAN in VASP": -0.86}, "r2SCAN": {"without_the_guest": {"neighbours_ang": "1 W at 2.736, 4 W at 2.743, 2 W at 2.747, 1 W at 2.869, 1 W at 3.162, 4 W at 3.169", "bader_charge_e": 0.03}, "neighbours_ang": "1 W at 2.709, 2 W at 2.741, 1 W at 2.747, 1 W at 2.780, 2 W at 2.792, 1 W at 2.858, 1 W at 3.106, 2 W at 3.122, 1 W at 3.150, 1 W at 3.157", "move_off_the_site_ang": 0.05, "bader_charge_e": -1.3, "segregation_on_the_coarser_mesh_eV": -0.884}}, {"height_ang": -3.34, "segregation_energy_eV": {"r2SCAN": -0.278}, "r2SCAN": {"without_the_guest": {"neighbours_ang": "1 W at 2.732, 2 W at 2.738, 5 W at 2.745, 1 W at 3.158, 2 W at 3.163, 3 W at 3.170", "bader_charge_e": 0.01}, "neighbours_ang": "1 W at 2.751, 3 W at 2.758, 2 W at 2.763, 1 W at 2.771, 1 W at 2.785, 1 W at 3.119, 3 W at 3.128, 1 W at 3.146, 1 W at 3.151", "move_off_the_site_ang": 0.02, "bader_charge_e": -1.31, "segregation_on_the_coarser_mesh_eV": -0.272}}, {"height_ang": -9.8, "segregation_energy_eV": {"r2SCAN": 0.012}, "r2SCAN": {"without_the_guest": {"neighbours_ang": "8 W at 2.744, 6 W at 3.169", "bader_charge_e": 0.0}, "neighbours_ang": "5 W at 2.766, 3 W at 2.772, 1 W at 3.130, 4 W at 3.136, 1 W at 3.140", "move_off_the_site_ang": 0.0, "bader_charge_e": -1.32, "segregation_on_the_coarser_mesh_eV": 0.018}}, {"height_ang": -11.09, "role": "the reference", "stands_at_eV": 0.0, "r2SCAN": {"without_the_guest": {"neighbours_ang": "8 W at 2.744, 6 W at 3.169", "bader_charge_e": 0.0}, "neighbours_ang": "6 W at 2.768, 2 W at 2.772, 2 W at 3.132, 4 W at 3.137", "move_off_the_site_ang": 0.0, "bader_charge_e": -1.32}}], "relaxation_volume_at_the_reference_from_the_cell's_pressure_r2SCAN_ang3": -1.4, "clean_fault_r2SCAN": {"energy_mJ_per_m2": 2019, "expansion_along_the_normal_ang": 0.19, "volume_for_each_site_ang3": 16.05}, "perfect_crystal_r2SCAN": {"space_group": "Im-3m (229)", "unstrained_cell_to_which_the_indices_refer": {"a_ang": 3.169, "b_ang": 3.169, "c_ang": 3.169, "alpha": 90.0, "beta": 90.0, "gamma": 90.0}, "bulk_modulus_at_fixed_shape_and_sites_GPa": 319}, "structures_r2SCAN": {"about": "The atoms are those nearest the guest, in Å from it, with z along the fault's normal.", "cell_ang": [[0.0, -8.963, 0.0], [8.233, 4.482, 0.0], [0.65, -2.241, 22.181]], "at_a_height_of_-0.75_ang": ["Ir 0.000 0.000 0.000", "W 0.888 -0.003 -2.486", "W -0.943 2.252 -1.163", "W 2.704 -0.004 0.138", "W -0.941 -2.257 -1.165", "W -0.315 2.186 1.579", "W -0.315 -2.190 1.576", "W -2.799 -0.005 0.129", "W 0.631 -0.003 2.843", "W -1.850 -0.003 -2.460", "W 1.790 2.226 -1.161", "W 1.789 -2.232 -1.161", "W -2.134 -0.003 2.933", "W 2.457 2.274 1.633", "W 2.458 -2.282 1.632", "W -3.030 2.227 1.619", "W -3.031 -2.234 1.619", "W -0.030 2.235 -3.746", "W -0.030 -2.242 -3.746", "W 3.620 -0.003 -2.459", "W 3.358 -0.004 2.888", "W -3.685 2.240 -1.167", "W -3.684 -2.248 -1.169", "W -0.017 -4.485 0.126", "W -1.206 2.232 4.187", "W -1.206 -2.239 4.186", "W 1.528 2.234 4.191", "W 1.529 -2.240 4.190"], "at_the_reference": ["Ir 0.000 0.000 0.000", "W 0.914 2.262 1.306", "W -0.914 -2.262 -1.306", "W 0.915 -2.262 1.306", "W 0.921 0.000 -2.610", "W -0.921 0.000 2.610", "W -0.915 2.262 -1.306", "W 2.772 -0.001 0.000", "W -2.772 0.001 0.000", "W 1.810 0.000 2.556", "W -1.810 0.000 -2.556", "W 1.816 -2.216 -1.278", "W -1.816 2.216 1.278", "W 1.817 2.216 -1.279", "W -1.817 -2.216 1.279", "W 3.647 -2.238 1.292", "W -3.647 2.238 -1.292", "W 3.646 2.238 1.292", "W -3.646 -2.238 -1.292", "W -3.654 0.000 2.582", "W 3.654 0.000 -2.582", "W 0.001 -2.239 -3.876", "W -0.001 2.239 3.876", "W 0.000 2.239 -3.876", "W 0.000 -2.239 3.876", "W 0.000 4.482 0.000"]}, "run_times": ["r²SCAN relaxation of the perfect crystal, in our DFT code (1 atoms): 11 s on 8 vCPUs (AMD EPYC).", "r²SCAN single points of the perfect crystal, in our DFT code (17 atoms): 306 s on 8 vCPUs (AMD EPYC).", "r²SCAN relaxations and single points along a slip, in our DFT code, 2 runs (17 atoms): 165 to 1,400 s each on 16 vCPUs (AMD EPYC).", "a search of a guest's sites and forms on the learned potential PET-MAD (102 atoms): 36 s on 16 vCPUs (AMD EPYC).", "r²SCAN runs of the wide cell without a guest, in our DFT code, 2 runs (102 atoms): 311 to 457 s each on 16 vCPUs (AMD EPYC, Intel Xeon).", "r²SCAN relaxation and single point of a guest at one site, in our DFT code, 5 runs (102 atoms): 1,492 to 5,942 s each on 16 vCPUs (AMD EPYC, Intel Xeon, Intel Xeon 6975P-C).", "PBEsol search for the perfect crystal's volume, in our DFT code (1 atoms): 5 s on 8 vCPUs (AMD EPYC).", "PBEsol single points on r²SCAN's structures, in our DFT code, 3 runs (102 atoms): 515 to 1,557 s each on 16 vCPUs (AMD EPYC, Intel Xeon).", "RPBE search for the perfect crystal's volume, in our DFT code (1 atoms): 5 s on 8 vCPUs (AMD EPYC).", "RPBE single points on r²SCAN's structures, in our DFT code, 3 runs (102 atoms): 331 to 951 s each on 16 vCPUs (AMD EPYC, AMD EPYC 9755, Intel Xeon)."]}